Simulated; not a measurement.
{"property": "nucleation of a metal on a surface: a small cluster, flat against heaped", "metal": "Bi", "atoms": 6, "substrate": "Ru(0001), with a quarter layer of O in hcp hollows (2×2)", "series": ["Bi clusters on Ru(0001), with a quarter layer of O in hcp hollows (2×2), by the number of atoms", "Clusters of 6 atoms on Ru(0001), with a quarter layer of O in hcp hollows (2×2), by the metal", "Clusters of 6 Bi atoms, by the substrate"], "slab": "The slab was cut from the bulk crystal, with 4 atomic layers. The lowest 2 are held at the bulk's places. Its cell has 68 atoms.", "method": "Plane-wave PAW DFT, with a dipole correction, a 3×3 k-mesh and 0.15 eV of Gaussian smearing, from which the energies are extrapolated to none. r²SCAN+rVV10 (cutoff 570 eV) chose the structures. RPBE (510 eV) and PBEsol (510 eV) relaxed those again wherever they give a value, with no wider search. All are on r²SCAN+rVV10's lattice. In the DFT code each final energy had a search for lower electronic states with collinear spins, which doesn't try every magnetic order. There is no spin–orbit, zero-point or thermal term, and no vibrations were calculated. The free atom is in each method's lowest state, which needn't be the real atom's.", "search": "The learned potentials PET-MAD-S v1.6.0 and PET-OMat-S v1.0.0 (with D3) and a third one relaxed 530 random, grown and altered starts, and any that split or came within 4.3 Å of its periodic image was dropped. r²SCAN+rVV10 at 450 eV on a 2×2 k-mesh shifted off Γ began to relax 13 of their low structures, and went on with 4, of which 4 had the full settings. A potential also chose some of the relaxations' steps, but every structure here ends on DFT's own forces (at most 0.06 eV/Å, or 0.08 in the other relaxed methods).", "definitions": "A cluster is heaped if an atom sits on top of others, or stands over 1.2 Å above one and clearly further from the slab, so an upright one counts. Any other is called flat, and can be tilted, puckered or even three-dimensional. Either may be a saddle. One under which a bond of the slab has parted counts apart, as reacted. Reactions, alloying and defects weren't searched for. But for their difference, the energies are of the lower of flat and heaped, and a positive binding is a gain.", "known_errors": "This method missed our own marks against measurements. In r²SCAN+rVV10, dimers' binding on metals had a median error of 47% (0.09 eV; always guessing the measured median gives 34%), too strong in 6 of 14, with the right sign in 10 of 11 changes over 0.1 eV. Lone atoms' binding, nearly all on metals, had a median error of 26% (0.53 eV; always guessing the measured median gives 15%), too strong in 21 of 26, with the right sign in 48 of 62 changes over 0.1 eV. Whether the flat cluster of six is the lower gave the observed wetting in 50 of 59 pairs, and wrongly said 'wets' in 9 and 'does not wet' in 0, while guessing that metals alone are wetted gets 50. No nitride, silica or passivated face was among these. A search of twice the effort from another seed, on 25 random pairs of this sort, ended over 0.1 eV lower for 8 of 129 structures and as much higher for 1 (by at most 1.2 eV, or 11% of that one's binding against free atoms). It found 6 forms that the first hadn't, and missed 3. With a denser mesh (and a metal one layer thicker) or a wider sheet, the binding per atom of 12 clusters of four against free atoms moved by at most 0.09 eV (2%). Heaped less flat moved by at most 0.11 eV (10% of its mean size), but for one case whose new search missed the lowest heap, by 2.0 eV.", "doubts": ["Some of these results are doubtful; see the notes after them."], "note": "Its flat form's atoms differ in height by 1.1 Å, so that form isn't a level layer.", "energies_eV": {"heaped less flat, for the whole cluster (positive if flat is lower)": {"r²SCAN+rVV10": -0.04, "RPBE": -0.11, "PBEsol": -0.27}, "binding per atom, against lone adatoms": {"r²SCAN+rVV10": -0.48, "RPBE": -0.49, "PBEsol": -0.46}, "binding of the last atom, against a lone adatom": {"r²SCAN+rVV10": -1.68, "RPBE": -1.3, "PBEsol": -1.59}, "binding per atom, against free atoms": {"r²SCAN+rVV10": 3.25, "RPBE": 2.52, "PBEsol": 3.6}, "binding against two clusters, of 4 and 2 atoms": {"r²SCAN+rVV10": -1.87, "RPBE": -1.68, "PBEsol": -1.73}, "binding against two clusters, of 3 and 3 atoms": {"r²SCAN+rVV10": -2.68, "RPBE": -2.31, "PBEsol": -2.58}}, "agreement_on_the_sign": {"heaped less flat, for the whole cluster (positive if flat is lower)": "too close to tell, as a value is within 0.05 eV of zero", "binding per atom, against lone adatoms": "all 3 methods agree"}, "structures_in_r²SCAN+rVV10": {"surface_cell_ang": [[10.79, 0.0], [-5.39, 9.34]], "flat": {"shape": "three-dimensional", "raised_atoms": 0, "distances_between_neighbours_ang": [3.24, 3.24, 3.24, 3.27, 3.29, 3.3, 3.3], "each_atom's_nearest_in_the_slab_ang": ["Ru 2.69", "Ru 2.79, Ru 2.84, Ru 2.85", "O 2.23", "Ru 2.76, Ru 2.76, Ru 2.76", "Ru 2.79, Ru 2.83, Ru 2.85", "Ru 2.70, Ru 2.78, Ru 2.78"], "heights_over_the_clean_slab's_highest_atom_but_H_ang": [1.47, 1.27, 2.26, 1.19, 1.27, 1.19], "largest_move_of_a_slab_atom_but_H_ang": 0.05, "bader_charge_e": 1.36, "atoms'_Hirshfeld_moments_muB": [0.0, 0.0, 0.0, 0.0, 0.0, 0.0], "moment_of_the_cell_muB": 0.0, "work_function_eV": 3.86, "binding_within_the_cluster_lifted_off_and_frozen_eV": 6.59, "binding_of_that_frozen_cluster_to_the_slab_eV": 12.84, "distance_to_its_periodic_image_ang": 5.2, "atoms_from_its_middle_ang": ["Bi 0.00 -1.60 0.03", "Bi -2.77 0.08 -0.17", "Bi 0.00 1.58 0.82", "Bi 0.00 4.69 -0.25", "Bi 2.77 0.08 -0.17", "Bi 0.00 -4.83 -0.25"], "nearest_slab_atoms_ang": ["O 0.00 1.55 -1.41", "Ru 0.00 -1.53 -2.66", "Ru 0.00 -6.18 -2.58", "Ru -1.30 5.43 -2.57", "Ru 1.30 5.43 -2.57", "Ru 0.00 3.21 -2.58", "Ru 1.30 -3.92 -2.54", "Ru -1.29 -3.92 -2.54", "Ru 4.01 0.75 -2.58", "Ru -4.00 0.75 -2.58", "Ru 1.44 0.74 -2.59", "Ru -1.44 0.74 -2.59", "Ru 2.70 -1.48 -2.56", "Ru -2.70 -1.48 -2.56", "O 0.00 -7.81 -1.40", "O -2.68 6.25 -1.41", "O 2.68 6.25 -1.41"]}, "heaped": {"shape": "three-dimensional", "raised_atoms": 1, "distances_between_neighbours_ang": [3.17, 3.2, 3.2, 3.2, 3.2, 3.31, 3.38, 3.38, 3.88, 3.89], "each_atom's_nearest_in_the_slab_ang": ["Ru 2.77, O 2.82, Ru 2.88, Ru 2.95", "Ru 2.71, O 2.86, Ru 2.98, Ru 3.01", "Ru 2.76, O 2.82, Ru 2.88, Ru 2.97", "Ru 2.71, Ru 2.99, Ru 3.02", "Ru 2.75, Ru 2.75, Ru 2.77", "O 2.70"], "heights_over_the_clean_slab's_highest_atom_but_H_ang": [1.3, 1.26, 1.3, 1.27, 1.17, 2.69], "largest_move_of_a_slab_atom_but_H_ang": 0.11, "bader_charge_e": 1.5, "atoms'_Hirshfeld_moments_muB": [0.0, 0.0, 0.0, 0.0, 0.0, 0.0], "moment_of_the_cell_muB": 0.0, "work_function_eV": 4.11, "binding_within_the_cluster_lifted_off_and_frozen_eV": 7.79, "binding_of_that_frozen_cluster_to_the_slab_eV": 11.69, "distance_to_its_periodic_image_ang": 5.1, "atoms_from_its_middle_ang": ["Bi 1.58 -2.35 -0.20", "Bi 2.85 0.58 -0.23", "Bi -1.59 -2.34 -0.20", "Bi -2.85 0.60 -0.23", "Bi 0.00 3.23 -0.33", "Bi 0.00 0.29 1.19"], "nearest_slab_atoms_ang": ["O 0.00 0.17 -1.50", "Ru -2.70 1.67 -2.71", "Ru 2.71 1.67 -2.71", "Ru 1.32 3.96 -2.62", "Ru -1.31 3.96 -2.63", "Ru -2.73 -2.98 -2.64", "Ru 2.73 -2.98 -2.64", "Ru 0.00 1.75 -2.68", "O 2.65 -4.64 -1.45", "O -2.64 -4.64 -1.45", "O 5.40 0.14 -1.45", "Ru -1.43 -0.70 -2.56", "Ru 1.44 -0.70 -2.56", "Ru 0.00 -3.00 -2.61", "Ru 4.02 -0.73 -2.64", "Ru -4.01 -0.73 -2.64"]}}, "lone_adatom": {"binding_against_the_free_atom_eV": {"r²SCAN+rVV10": 3.73, "RPBE": 3.01, "PBEsol": 4.06}, "in_r²SCAN+rVV10": {"each_atom's_nearest_in_the_slab_ang": ["Ru 2.71, Ru 2.71, Ru 2.71"], "heights_over_the_clean_slab's_highest_atom_but_H_ang": [1.15], "largest_move_of_a_slab_atom_but_H_ang": 0.11, "bader_charge_e": 0.38, "atoms'_Hirshfeld_moments_muB": [0.0], "moment_of_the_cell_muB": 0.0, "work_function_eV": 4.83}}, "free_atom's_unpaired_electrons": {"r²SCAN+rVV10": 3.0, "RPBE": 3.0, "PBEsol": 3.0}, "clean_slab_in_r²SCAN+rVV10": {"work_function_eV": 5.3}, "other_runs": "Those of the lone adatom, the clean slab and the other references are in this pair's record of two atoms, and each smaller cluster's in its own.", "notes_on_the_results": {"doubts": ["With 4, 5 and 6 Bi a learned potential gave a lower structure that came too near its periodic image, such as an endless chain, so a larger cell may hold a lower and longer shape.", "The clean slab is magnetic in r²SCAN+rVV10, which may be an artefact, and the energies there include whatever of that magnetism the metal quenches."]}, "run_times": ["relaxations with a learned potential, and not DFT, 5 runs (74 atoms): 1 to 11 s each on one shared H100.", "search for a cluster's structures on the learned potential PET-MAD-S v1.6.0 (74 atoms): 584 s on 8 vCPUs (Intel Xeon).", "search for a cluster's structures on the learned potential PET-OMat-S v1.0.0 (74 atoms): 209 s on 8 vCPUs (Intel Xeon).", "r²SCAN+rVV10 points of a first look at a cluster, in the DFT code, 4 runs (74 atoms): 123 to 226 s each on 8 vCPUs (AMD EPYC 9755, Intel Xeon).", "r²SCAN+rVV10 points of a first look at a cluster (first steps chosen on PET-MAD-S v1.6.0, corrected to them), in the DFT code, 5 runs (74 atoms): 61 to 243 s each on 8 vCPUs (AMD EPYC, AMD EPYC 9755).", "r²SCAN+rVV10 points of a first look at a cluster (first steps chosen on PET-OMat-S v1.0.0, corrected to them), in the DFT code, 4 runs (74 atoms): 59 to 228 s each on 8 vCPUs (AMD EPYC, Intel Xeon).", "r²SCAN+rVV10 points that relax a cluster, with the search for lower states (first steps chosen on PET-OMat-S v1.0.0, corrected to them), in the DFT code, 2 runs (74 atoms): 1,953 to 3,920 s each on 16 vCPUs (AMD EPYC, Intel Xeon).", "r²SCAN+rVV10 points that relax a cluster, with the search for lower states (first steps chosen on PET-MAD-S v1.6.0, corrected to them), in the DFT code, 2 runs (74 atoms): 4,267 to 4,543 s each on 16 vCPUs (AMD EPYC 9755, Intel Xeon).", "RPBE points that relax a cluster, with the search for lower states (first steps chosen on PET-OMat-S v1.0.0, corrected to them), in the DFT code (74 atoms): 679 s on 16 vCPUs (Intel Xeon 6975P-C).", "PBEsol points that relax a cluster, with the search for lower states (first steps chosen on PET-OMat-S v1.0.0, corrected to them), in the DFT code (74 atoms): 606 s on 16 vCPUs (Intel Xeon 6975P-C).", "r²SCAN+rVV10 single points of a cluster lifted off its slab, with the search for lower states, in the DFT code, 2 runs (6 atoms): 494 to 710 s each on 8 vCPUs (AMD EPYC 9755).", "RPBE points that relax a cluster, with the search for lower states (first steps chosen on PET-MAD-S v1.6.0, corrected to them), in the DFT code (74 atoms): 739 s on 16 vCPUs (Intel Xeon).", "PBEsol points that relax a cluster, with the search for lower states (first steps chosen on PET-MAD-S v1.6.0, corrected to them), in the DFT code (74 atoms): 378 s on 16 vCPUs (Intel Xeon)."]}